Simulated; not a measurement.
{"reaction": "NiCp(NO) + AlH3 → NiH(NO) + AlH2Cp", "what": "Exchange of ligands in the gas: Cp on Ni changes places with H on the Al of AlH3.", "abbreviations": {"Cp": "cyclopentadienyl, C5H5"}, "about": "One reaction of two uncharged molecules in the gas. The first is a precursor for atomic layer or chemical vapour deposition, a fragment of one or the product of its earlier exchanges, and the other a co-reactant, etchant, by-product or radical that it may meet. Such reactions run where doses overlap, and are only analogues of those on a surface. The reaction was listed by rule, so the same pair may react faster in another way, and its molecules may never have been made. Each is taken as a monomer, though some, such as BH3 and many of Al's, dimerise. Formulas show which atoms are joined, and no multiple bonds.", "method": {"program": "PySCF 2.15.1, in Gaussian basis sets with density fitting. Elements beyond Kr have scalar-relativistic core potentials, and lighter ones no relativity.", "search": "The learned potential OrbMol-v2 searched each molecule's shapes, conformers and spins. It sought the path from random guesses with the bonds half made, and by drawing the free molecules together, and followed each saddle down on both sides. Isomers of one complex are taken to interconvert freely.", "structures": "The lowest few forms of each molecule and the lowest path's saddles were relaxed in ωB97X-D3(BJ), in def2-TZVP with def2-SVP on C and H. So were that path's intermediates, and the reactants' complex and the deepest one where the potential binds them by over 34 kJ/mol, in one whole spin. That functional also gave the harmonic vibrations (by finite differences), the dipoles, the Mayer bond orders and the Hirshfeld charges, whose free atoms are spherical, spin-restricted Hartree–Fock ones. A structure that is marked as repeated is ωB97X-V's instead, as are its vibrations.", "energies": "Single points on those structures in def2-TZVPD, with no counterpoise correction. ωB97M-V is the main method, and each molecule has the spin that is lowest in it. Open shells are unrestricted, and so is a singlet saddle, pair's complex or molecule with a partly filled d shell, where ωB97X-D3(BJ) finds that lower. Those states were tested for stability only in that functional, from which the others start. The d⁰ molecules of Cr, Ru and Os were tested too, unless a doubt says otherwise, but are taken as open shells only where all four functionals prefer that by 8 kJ/mol or more, since exact exchange favours it. Other singlet molecules are restricted and untested. r²SCAN has no exact exchange, and usually puts barriers too low. Spin–orbit coupling is left out, but for the levels of free O, OH and halogen atoms, which are from separate first-order PBE0 runs in our DFT code.", "thermal_terms": "Ideal gases at 1 bar, of rigid rotors with unscaled harmonic vibrations, each in one conformer. The entropy of modes under about 100 cm⁻¹ is damped by Grimme's formula. All the methods share these terms.", "rates": "Transition-state theory from the free reactants over each saddle, with Eckart's tunnelling. That is in series with their meeting, as hard spheres 5 Å across, and with the products' parting, by detailed balance with such a meeting (or for a single product, with its falling apart at kT/h). They're forward rates, in the limit of high pressure, with any complex in a steady state. An error of 10 kJ/mol changes one eightfold at 300 °C. The shared entropies' error can be tenfold too, and isn't in the spread."}, "known_errors": ["Against measurements on small molecules, ωB97M-V missed three of our five marks. Its reaction enthalpies are off by 7 kJ/mol on average (8%) in 27 cases with no transition metal, which passed, and by 20 (24%) in 14 with one, which missed. Its 16 rates of abstraction are off threefold on average, which passed. Its 12 other rates are off twentyfold, and their changes between like cases by 106%, which missed. The worst are its only two of transition metals: Ti(NMe2)4 with NH3 is ten million times too slow, for no known reason, and Fe(CO)4 with H2, which changes spin, 20,000 times too fast. Its 20 activation energies are off by 7 kJ/mol (42%), which missed. In that order CCSD(T), which lacks that Ti case, is off by 6%, 16%, elevenfold, eightfold and 21%. Four more cases have no calculated rate. Nearly all the rates are of silanes and germanes, and none is of Mo, W, Ru, Rh or Ir, nor of an exchange between centres, a silylation, an addition to an oxo or a transfer of O.", "In 47 random cases with a rate, most of them small, a separate search from other random starts gave one over ten times higher in 1 (2%), by 300,000 times, and over ten times lower in 2.", "DFT refines only the potential's lowest saddle for a stage, unless that fails. "], "molecules": {"NiCp(NO)": {"spin": "singlet", "reacting_bonds": ["Ni–C 2.14 Å, order 0.35; summed over that group's 5 donor atoms, 1.74"], "charges_e": ["Ni +0.17"], "dipole_D": 1.14, "symmetry_number": 5}, "AlH3": {"spin": "singlet", "reacting_bonds": ["Al–H 1.59 Å, order 0.95"], "charges_e": ["Al +0.49"], "dipole_D": 0.0, "symmetry_number": 6}, "NiH(NO)": {"spin": "singlet", "reacting_bonds": ["Ni–H 1.55 Å, order 0.97"], "charges_e": ["Ni +0.20"], "dipole_D": 1.98, "symmetry_number": 1}, "AlH2Cp": {"spin": "singlet", "reacting_bonds": ["Al–C 2.23 Å, order 0.35; summed over that group's 5 donor atoms, 1.88"], "charges_e": ["Al +0.40"], "dipole_D": 1.88, "symmetry_number": 1}}, "reaction_enthalpy_at_298_K_kJ_mol": {"ωB97M-V": 118.0, "PW6B95-D3(BJ)": 120.9, "PBE0-D3(BJ)": 119.2, "r²SCAN-D4": 154.6, "range": "36.6 kJ/mol, 29% of their mean size", "signs": "agree"}, "of_which_zero_point_kJ_mol": -2.8, "reaction_entropy_at_298_K_J_mol_K": 52.7, "ωB97M-V_reaction_free_energy_at_1_bar_kJ_mol": {"100 °C": 98.1, "200 °C": 92.5, "300 °C": 86.8, "400 °C": 81.0}, "paths": [{"whole_spin": "singlet", "tries": 64, "path": "The lowest found. A lower one may exist.", "stages": [{"saddle_between": "the reactants' complex and an intermediate with both the old and the new bonds, by descents in DFT", "imaginary_mode_cm-1": "109i", "enthalpy_over_the_free_reactants_at_298_K_kJ_mol": {"ωB97M-V": -16.4, "PW6B95-D3(BJ)": -20.8, "PBE0-D3(BJ)": -20.4, "r²SCAN-D4": -16.4, "range": "4.4 kJ/mol, 24% of their mean size", "signs": "agree"}, "of_which_zero_point_kJ_mol": 5.4, "entropy_at_298_K_J_mol_K": -131.0, "parting": ["Ni–C 2.13 Å, order 0.37; summed over that group's 5 donor atoms, 1.70", "Al–H 1.60 Å, order 0.89"], "forming": ["Ni–H 2.55 Å, order 0.06", "Al–C 2.58 Å, order 0.21; summed over that group's 5 donor atoms, 0.27"], "other_bonds_between_the_two": ["Ni–Al 2.80 Å, order 0.14"], "charge_on_the_first_reactants_atoms_e": 0.2, "spin_on_them": 0.01, "structure_Å": "Ni 0.00 0.00 0.00; C 1.24 1.41 -1.08; H 2.31 1.50 -0.94; C 0.58 0.51 -1.98; H 1.07 -0.20 -2.65; C -0.82 0.69 -1.84; H -1.59 0.16 -2.39; C -1.04 1.71 -0.86; H -1.99 2.22 -0.69; C 0.25 2.16 -0.41; H 0.42 2.94 0.34; N 0.07 -1.52 0.71; O 0.11 -2.68 0.80; Al -1.90 1.36 1.54; H -3.14 0.43 1.19; H -0.66 0.76 2.34; H -2.12 2.93 1.63"}, {"repeated": "So it was repeated in ωB97X-V, which gave any structure and vibrations here.", "no_barrier": "On the potential the free products can fall together into an intermediate with both the old and the new bonds with no barrier. ωB97X-V single points at 25 places on that approach, from +10 to -162 kJ/mol over those molecules in their lowest spins (with the zero of the first run), show none over 4 kJ/mol, though one between two of them wouldn't show, and that functional and basis tend to bind more than ωB97M-V does."}], "lowest_complexes_found": [{"what": "an intermediate with both the old and the new bonds", "enthalpy_over_the_free_reactants_at_298_K_kJ_mol": {"ωB97M-V": -39.5, "PW6B95-D3(BJ)": -39.8, "PBE0-D3(BJ)": -50.7, "r²SCAN-D4": -40.1, "range": "11.2 kJ/mol, 26% of their mean size", "signs": "agree"}, "entropy_at_298_K_J_mol_K": -121.8, "parting": ["Ni–C 2.11 Å, order 0.38; summed over that group's 5 donor atoms, 0.83", "Al–H 1.69 Å, order 0.52"], "forming": ["Ni–H 1.60 Å, order 0.46", "Al–C 2.13 Å, order 0.52; summed over that group's 5 donor atoms, 0.75"], "other_bonds_between_the_two": ["Ni–Al 2.72 Å, order 0.25"], "charge_on_the_first_reactants_atoms_e": 0.14, "spin_on_them": -0.04}, {"what": "the reactants' complex", "enthalpy_over_the_free_reactants_at_298_K_kJ_mol": {"ωB97M-V": -24.9, "PW6B95-D3(BJ)": -29.3, "PBE0-D3(BJ)": -28.6, "r²SCAN-D4": -36.7, "range": "11.8 kJ/mol, 39% of their mean size", "signs": "agree"}, "entropy_at_298_K_J_mol_K": -124.9, "parting": ["Ni–C 2.13 Å, order 0.38; summed over that group's 5 donor atoms, 1.86", "Al–H 1.59 Å, order 0.94"], "forming": ["Ni–H 3.22 Å, order 0.00", "Al–C 3.04 Å, order 0.08; summed over that group's 5 donor atoms, 0.17"], "other_bonds_between_the_two": ["Ni–Al 2.85 Å, order 0.13"], "charge_on_the_first_reactants_atoms_e": 0.21, "spin_on_them": -0.03}]}], "rates": {"°C": [100, 200, 300, 400], "log10_rate_constant_cm3_per_molecule_and_s": {"ωB97M-V": [-23.2, -19.6, -17.3, -15.6], "PW6B95-D3(BJ)": [-23.6, -20.0, -17.6, -15.9], "PBE0-D3(BJ)": [-23.4, -19.8, -17.4, -15.7], "r²SCAN-D4": [-28.3, -23.7, -20.6, -18.5], "range": [5.1, 4.1, 3.3, 2.9]}, "ωB97M-V_log10_chance_per_collision": [-13.9, -10.3, -8.0, -6.4], "ωB97M-V_limited_at_300_°C_by": "the products' parting, so this is only a ceiling, and the need to line up can make the real rate far lower", "ωB97M-V_tunnelling_factor_at_the_highest_saddle": [1.0, 1.0, 1.0, 1.0]}, "doubts": ["Some of these results are doubtful; see the notes after them."], "notes_on_the_results": {"doubts": ["NiCp(NO) mixes spins (⟨S²⟩ is 0.83 in ωB97M-V, for 0), so one determinant describes it poorly, and nothing was projected out.", "NiH(NO) mixes spins (⟨S²⟩ is 1.01 in ωB97M-V, for 0), so one determinant describes it poorly, and nothing was projected out.", "The singlet saddle mixes spins (⟨S²⟩ is 0.84 in ωB97M-V, for 0), so one determinant describes it poorly, and nothing was projected out.", "A complex mixes spins (⟨S²⟩ is 0.88 in ωB97M-V, for 0), so one determinant describes it poorly, and nothing was projected out.", "A complex mixes spins (⟨S²⟩ is 0.66 in ωB97M-V, for 0), so one determinant describes it poorly, and nothing was projected out.", "Its highest saddle lies below the free reactants in electronic energy, where transition-state theory overstates the rate. No barrier was sought on the way into the complex before it."]}, "run_times": ["search over shapes, conformers and spins, with the learned potential OrbMol-v2, 4 runs (4 to 13 atoms): 13 to 45 s each on 4 vCPUs (AMD EPYC, Intel Xeon).", "ωB97X-D3(BJ) relaxations and vibrations, and single points in four functionals, in PySCF (13 atoms): 882 s on 8 vCPUs (AMD EPYC).", "ωB97X-D3(BJ) relaxations and vibrations, and single points in four functionals, in PySCF, 2 runs (4 to 13 atoms): 15 to 369 s each on 4 vCPUs (AMD EPYC, Intel Xeon).", "ωB97X-D3(BJ) relaxations and vibrations, and single points in four functionals, in PySCF (4 atoms): 153 s on 16 vCPUs (AMD EPYC).", "search for a reaction's path, with the learned potential OrbMol-v2 (17 atoms): 296 s on 16 vCPUs (Intel Xeon).", "ωB97X-D3(BJ) saddle search and vibrations, and single points in four functionals, in PySCF (17 atoms): 7,206 s on 8 vCPUs (AMD EPYC).", "ωB97X-D3(BJ) single points along a path, and a saddle search from its top, in PySCF (17 atoms): 12,952 s on 8 vCPUs (AMD EPYC).", "ωB97X-V single points along a path, in PySCF (17 atoms): 3,117 s on 32 vCPUs (AMD EPYC).", "ωB97X-D3(BJ) relaxation of a complex, its vibrations, and single points in four functionals, in PySCF, 2 runs (17 atoms): 2,404 to 3,735 s each on 8 vCPUs (AMD EPYC)."]}